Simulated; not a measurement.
{"property": "nucleation of a metal on a surface: a small cluster", "metal": "Ir", "atoms": 2, "substrate": "Si(110), with one H on each top Si atom", "series": ["Ir clusters on Si(110), with one H on each top Si atom, by the number of atoms", "Clusters of 2 atoms on Si(110), with one H on each top Si atom, by the metal", "Clusters of 2 Ir atoms, by the substrate"], "slab": "The slab was cut from the bulk crystal, with 5 atomic layers and an H-capped back. The lowest layer and its H are held. Its cell has 84 atoms.", "method": "Plane-wave PAW DFT, with a dipole correction, a 2×2 k-mesh shifted off Γ and 0.03 eV of Gaussian smearing, from which the energies are extrapolated to none. r²SCAN+rVV10 (cutoff 570 eV) chose the structures. PBEsol (510 eV) and rev-vdW-DF2 (510 eV) relaxed those again wherever they give a value, with no wider search. All are on r²SCAN+rVV10's lattice. HSE06+D3(BJ) (510 eV) gives single points on r²SCAN+rVV10's structures. In the DFT code each final energy had a search for lower electronic states with collinear spins, which doesn't try every magnetic order. There is no spin–orbit, zero-point or thermal term, and no vibrations were calculated. The free atom is in each method's lowest state, which needn't be the real atom's.", "search": "The learned potentials PET-MAD-S v1.6.0 and PET-OMat-S v1.0.0 (with D3) and a third one relaxed 430 random, grown and altered starts, and any that split or came within 4.3 Å of its periodic image was dropped. r²SCAN+rVV10 at 450 eV on a 1×1 k-mesh shifted off Γ began to relax 8 of their low structures, and went on with 4, of which 1 had the full settings. A potential also chose some of the relaxations' steps, but every structure here ends on DFT's own forces (at most 0.06 eV/Å, or 0.08 in the other relaxed methods).", "definitions": "On the learned potentials most of this metal's clusters break bonds of this surface, so flat and heaped ones aren't compared. The energies are of the lowest structure that was met by relaxing clusters onto the surface, and include any reaction, so the binding against free atoms is only a lower bound. A positive binding is a gain.", "known_errors": "This method missed our own marks against measurements. In r²SCAN+rVV10, dimers' binding on metals had a median error of 47% (0.09 eV; always guessing the measured median gives 34%), too strong in 6 of 14, with the right sign in 10 of 11 changes over 0.1 eV. Lone atoms' binding, nearly all on metals, had a median error of 26% (0.53 eV; always guessing the measured median gives 15%), too strong in 21 of 26, with the right sign in 48 of 62 changes over 0.1 eV. Whether the flat cluster of six is the lower gave the observed wetting in 50 of 59 pairs, and wrongly said 'wets' in 9 and 'does not wet' in 0, while guessing that metals alone are wetted gets 50. No nitride, silica or passivated face was among these. A search of twice the effort from another seed, on 5 random pairs of this sort, ended over 0.1 eV lower for 3 of 10 structures and as much higher for 1 (by at most 0.6 eV, or 4% of that one's binding against free atoms).", "doubts": ["Some of these results are doubtful; see the notes after them."], "energies_eV": {"energy per atom over the bulk metal": {"r²SCAN+rVV10": 1.29, "PBEsol": 0.9, "rev-vdW-DF2": 1.33}, "binding per atom, against free atoms": {"r²SCAN+rVV10": 6.29, "PBEsol": 7.47, "rev-vdW-DF2": 6.38, "HSE06+D3(BJ)": 6.03}}, "structures_in_r²SCAN+rVV10": {"surface_cell_ang": [[11.53, 0.0], [0.0, 10.87]], "lowest": {"shape": "a line", "distances_between_neighbours_ang": [2.91], "each_atom's_nearest_in_the_slab_ang": ["H 1.56, H 1.59, Si 2.31, Si 2.42, Si 2.65", "H 1.58, Si 2.37, Si 2.43, Si 2.44, Si 2.46, Si 2.63, Si 2.64"], "heights_over_the_clean_slab's_highest_atom_but_H_ang": [0.53, -0.08], "slab_bonds_parted": {"H–Si": 3, "Si–Si": 1}, "largest_move_of_a_slab_atom_but_H_ang": 0.62, "atoms'_Hirshfeld_moments_muB": [0.0, 0.0], "moment_of_the_cell_muB": 0.0, "highest_filled_and_lowest_empty_level_on_the_mesh_from_the_vacuum_eV": [-4.97, -3.7], "binding_within_the_cluster_lifted_off_and_frozen_eV": 2.15, "binding_of_that_frozen_cluster_to_the_slab_eV": 10.42, "distance_to_its_periodic_image_ang": 9.1, "atoms_from_its_middle_ang": ["Ir -1.26 -0.67 0.30", "Ir 1.26 0.67 -0.30"], "nearest_slab_atoms_ang": ["H -0.86 -0.81 1.81", "H 1.85 0.23 1.09", "H -2.50 0.00 1.03", "Si -2.91 -2.18 -0.28", "Si 2.96 2.17 0.36", "Si -0.95 1.68 -0.21", "Si 2.92 0.56 -2.08", "Si 1.05 -1.79 -0.37", "Si 0.96 3.27 -0.06", "Si 1.10 -0.85 -2.45", "Si -0.86 -3.29 -0.17", "Si -0.83 0.54 -2.26", "Si -2.82 -0.81 -2.17", "H 3.30 1.96 1.80"]}}, "states_in_HSE06+D3(BJ)": {"lowest": {"moment_of_the_cell_muB": 0.0, "highest_filled_and_lowest_empty_level_on_the_mesh_from_the_vacuum_eV": [-5.18, -3.5]}, "clean slab": {"band_edges_from_the_vacuum_on_a_2x2_mesh_through_Gamma_eV": [-5.05, -3.4]}}, "lone_adatom": {"in_r²SCAN+rVV10": {"each_atom's_nearest_in_the_slab_ang": ["H 1.55, H 1.58, Si 2.38, Si 2.40, Si 2.73"], "heights_over_the_clean_slab's_highest_atom_but_H_ang": [0.82], "slab_bonds_parted": {"H–Si": 2}, "largest_move_of_a_slab_atom_but_H_ang": 0.22, "atoms'_Hirshfeld_moments_muB": [0.2], "moment_of_the_cell_muB": 1.0, "highest_filled_and_lowest_empty_level_on_the_mesh_from_the_vacuum_eV": [-4.71, -4.23]}}, "free_atom's_unpaired_electrons": {"r²SCAN+rVV10": 3.0, "PBEsol": 3.0, "rev-vdW-DF2": 3.0, "HSE06+D3(BJ)": 3.0}, "bulk_metal_cohesive_energy_eV": {"r²SCAN+rVV10": 7.58, "PBEsol": 8.38, "rev-vdW-DF2": 7.71}, "clean_slab_in_r²SCAN+rVV10": {"band_edges_from_the_vacuum_on_a_2x2_mesh_through_Gamma_eV": [-4.82, -3.58]}, "notes_on_the_results": {"doubts": ["Where a surface reacts, a wider search often finds a lower lone adatom, and this one has had none. So no binding of a lone adatom, or against one, is given.", "On the learned potentials, bonds of the slab parted under 100% of the clusters of four that were let down on it. Such structures are many, so a lower one may well have been missed, for the lone adatom too."]}, "run_times": ["relaxations with a learned potential, and not DFT, 3 runs (85 to 86 atoms): 11 to 17 s each on one shared H100.", "search for a cluster's structures on the learned potential PET-MAD-S v1.6.0, 2 runs (85 to 86 atoms): 541 to 893 s each on 8 vCPUs (AMD EPYC).", "search for a cluster's structures on the learned potential PET-OMat-S v1.0.0, 2 runs (85 to 86 atoms): 474 to 718 s each on 8 vCPUs (AMD EPYC).", "r²SCAN+rVV10 points of a first look at a cluster, in the DFT code, 10 runs (85 to 86 atoms): 65 to 284 s each on 8 vCPUs (AMD EPYC, AMD EPYC 9755, Intel Xeon).", "r²SCAN+rVV10 points of a first look at a cluster (first steps chosen on PET-MAD-S v1.6.0, corrected to them), in the DFT code, 3 runs (85 to 86 atoms): 111 to 306 s each on 8 vCPUs (AMD EPYC 9755, Intel Xeon).", "r²SCAN+rVV10 points of a first look at a cluster (first steps chosen on PET-OMat-S v1.0.0, corrected to them), in the DFT code, 3 runs (85 to 86 atoms): 119 to 293 s each on 8 vCPUs (AMD EPYC, AMD EPYC 9755, Intel Xeon).", "r²SCAN+rVV10 points that relax a cluster (first steps chosen on PET-MAD-S v1.6.0, corrected to them), in the DFT code, 3 runs (85 to 86 atoms): 70 to 365 s each on 8 vCPUs (AMD EPYC 9755, Intel Xeon).", "r²SCAN+rVV10 points that relax a cluster (first steps chosen on PET-OMat-S v1.0.0, corrected to them), in the DFT code (86 atoms): 39 s on 8 vCPUs (Intel Xeon).", "r²SCAN+rVV10 points that relax a cluster, in the DFT code, 2 runs (85 to 86 atoms): 19 to 54 s each on 8 vCPUs (AMD EPYC 9755).", "r²SCAN+rVV10 points that relax a cluster, with the search for lower states (first steps chosen on PET-MAD-S v1.6.0, corrected to them), in the DFT code (86 atoms): 211 s on 16 vCPUs (Intel Xeon).", "PBEsol points that relax a cluster, with the search for lower states (first steps chosen on PET-MAD-S v1.6.0, corrected to them), in the DFT code (86 atoms): 65 s on 16 vCPUs (AMD EPYC).", "rev-vdW-DF2 points that relax a cluster, with the search for lower states (first steps chosen on PET-MAD-S v1.6.0, corrected to them), in the DFT code (86 atoms): 132 s on 16 vCPUs (Intel Xeon).", "HSE06+D3(BJ) single point of a cluster on its slab, with the search for lower states, in the DFT code (86 atoms): 34 s on one H100.", "r²SCAN+rVV10 single points of a cluster lifted off its slab, with the search for lower states, in the DFT code (2 atoms): 258 s on 8 vCPUs (AMD EPYC 9755).", "r²SCAN+rVV10 relaxation of a clean slab (84 atoms): 176 s on 16 vCPUs (AMD EPYC 9755).", "test of whether clusters break a slab's bonds, on the learned potential PET-MAD-S v1.6.0 (88 atoms): 175 s on 4 vCPUs (Intel Xeon).", "test of whether clusters break a slab's bonds, on the learned potential PET-OMat-S v1.0.0 (88 atoms): 127 s on 4 vCPUs (Intel Xeon).", "drawing of a cluster's random starts, 5 runs (85 to 87 atoms): 3 to 5 s each on 4 vCPUs (AMD EPYC).", "r²SCAN+rVV10 points that relax a cluster, with the search for lower states, in the DFT code (85 atoms): 419 s on 16 vCPUs (Intel Xeon 6975P-C).", "PBEsol relaxation of a clean slab, 2 runs (84 atoms): 14 to 69 s each on 16 vCPUs (Intel Xeon, Intel Xeon 6975P-C).", "PBEsol points that relax a cluster, with the search for lower states, in the DFT code (85 atoms): 212 s on 16 vCPUs (Intel Xeon).", "rev-vdW-DF2 relaxation of a clean slab, 2 runs (84 atoms): 18 to 80 s each on 16 vCPUs (AMD EPYC).", "rev-vdW-DF2 points that relax a cluster, with the search for lower states, in the DFT code (85 atoms): 203 s on 16 vCPUs (Intel Xeon).", "HSE06+D3(BJ) single point of a cluster on its slab, with the search for lower states, in the DFT code (85 atoms): 1,706 s on 32 vCPUs (AMD EPYC 9755).", "r²SCAN+rVV10 single point of a clean slab, with the search for lower states, in the DFT code (84 atoms): 166 s on 16 vCPUs (AMD EPYC 9755).", "r²SCAN+rVV10 states of a free atom in the DFT code (1 atoms): 242 s on 8 vCPUs (AMD EPYC).", "r²SCAN+rVV10 relaxation of a bulk metal in the DFT code (1 atoms): 12 s on 8 vCPUs (AMD EPYC).", "r²SCAN+rVV10 single point of a clean slab, for its band edges, in the DFT code (84 atoms): 19 s on 32 vCPUs (AMD EPYC).", "PBEsol single point of a clean slab, with the search for lower states, in the DFT code (84 atoms): 36 s on 16 vCPUs (AMD EPYC).", "PBEsol states of a free atom in the DFT code (1 atoms): 33 s on 8 vCPUs (AMD EPYC).", "PBEsol relaxation of a bulk metal in the DFT code (1 atoms): 8 s on 8 vCPUs (AMD EPYC).", "rev-vdW-DF2 single point of a clean slab, with the search for lower states, in the DFT code (84 atoms): 111 s on 16 vCPUs (Intel Xeon).", "rev-vdW-DF2 states of a free atom in the DFT code (1 atoms): 81 s on 8 vCPUs (AMD EPYC).", "rev-vdW-DF2 relaxation of a bulk metal in the DFT code (1 atoms): 10 s on 8 vCPUs (AMD EPYC).", "HSE06+D3(BJ) single point of a clean slab, with the search for lower states, in the DFT code (84 atoms): 672 s on 32 vCPUs (AMD EPYC).", "HSE06+D3(BJ) states of a free atom in the DFT code (1 atoms): 86 s on 8 vCPUs (AMD EPYC).", "HSE06+D3(BJ) single point of a clean slab, for its band edges, in the DFT code (84 atoms): 44 s on 32 vCPUs (AMD EPYC 9755)."]}